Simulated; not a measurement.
{"series": "Paramagnetic pairs with a vacancy of Si in hafnon, HfSiO₄, at the charge -3", "what_changes": "its partner (a small v is a vacancy)", "about": "These values are gathered from the members' own records, and the series may have further members that aren't given here. A pair of members is compared in the methods that have both. The methods disagree on it if two put it in opposite orders, each by more than any stated margin, and it's otherwise too close to tell if one is within that margin. Signs are counted likewise. A percentage is null where the mean size is within the margin. Agreement between methods doesn't show that they're right.", "quantities": [{"quantity": "the principal hyperfine coupling of ¹⁷⁷Hf, for the shell and along the axis where it's largest in HSE06, in MHz", "methods_and_checks": ["These are calculated by DFT in VASP, in HSE06, a dielectric-dependent PBE0, r²SCAN and PBEsol, all at HSE06's static structure, with no spin–orbit coupling. Even in the hybrids, a small isotropic part can be off by tens of per cent or more for that reason, as each record's tests on radicals show. Each cell has one k-point. For the same spin density a coupling goes as 1/S. Against measured couplings, HSE06's median error in size was 7% for nuclei other than transition-metal guests' own, which passed our check, and 39% for those, which missed it: d³ and d⁵ ions were too small, and the d⁷ and d⁸ ions of Co, Ni and Cu too large."], "members": [{"member": "Ti_Hf, S = 1/2", "HSE06": -12.4, "DD-PBE0": -12.3, "r²SCAN": -12.1, "PBEsol": -9.74}, {"member": "v_O, S = 1/2", "HSE06": 319.0, "r²SCAN": 318.0}]}, {"quantity": "the principal hyperfine coupling of ¹⁷O, for the shell and along the axis where it's largest in HSE06, in MHz", "methods_and_checks": ["These are calculated by DFT in VASP, in HSE06, a dielectric-dependent PBE0, r²SCAN and PBEsol, all at HSE06's static structure, with no spin–orbit coupling. Even in the hybrids, a small isotropic part can be off by tens of per cent or more for that reason, as each record's tests on radicals show. Each cell has one k-point. For the same spin density a coupling goes as 1/S. Against measured couplings, HSE06's median error in size was 7% for nuclei other than transition-metal guests' own, which passed our check, and 39% for those, which missed it: d³ and d⁵ ions were too small, and the d⁷ and d⁸ ions of Co, Ni and Cu too large."], "members": [{"member": "Ti_Hf, S = 1/2", "HSE06": -326.0, "DD-PBE0": -329.0, "r²SCAN": -372.0, "PBEsol": -272.0}, {"member": "v_O, S = 1/2", "HSE06": -40.4, "DD-PBE0": -40.2, "r²SCAN": -42.4, "PBEsol": -43.2}], "agreement": {"margin": 1.0, "all methods": {"on_each_member's_sign": {"agree": 2, "disagree": 0}, "on_each_pair's_order": {"agree": 1, "disagree": 0}}, "DD-PBE0 against HSE06": {"on_each_member's_sign": {"agree": 2, "disagree": 0}, "on_each_pair's_order": {"agree": 1, "disagree": 0}, "mean_difference": -1.4, "mean_absolute_difference_as_percent_of_the_mean_size": 0.9, "mean_absolute_difference_in_changes_between_members_as_percent_of_their_mean_size": 1.1}, "r²SCAN against HSE06": {"on_each_member's_sign": {"agree": 2, "disagree": 0}, "on_each_pair's_order": {"agree": 1, "disagree": 0}, "mean_difference": -24.0, "mean_absolute_difference_as_percent_of_the_mean_size": 13.1, "mean_absolute_difference_in_changes_between_members_as_percent_of_their_mean_size": 15.4}, "PBEsol against HSE06": {"on_each_member's_sign": {"agree": 2, "disagree": 0}, "on_each_pair's_order": {"agree": 1, "disagree": 0}, "mean_difference": 25.6, "mean_absolute_difference_as_percent_of_the_mean_size": 15.5, "mean_absolute_difference_in_changes_between_members_as_percent_of_their_mean_size": 19.9}}}, {"quantity": "the principal hyperfine coupling of ²⁹Si, for the shell and along the axis where it's largest in HSE06, in MHz", "methods_and_checks": ["These are calculated by DFT in VASP, in HSE06, a dielectric-dependent PBE0, r²SCAN and PBEsol, all at HSE06's static structure, with no spin–orbit coupling. Even in the hybrids, a small isotropic part can be off by tens of per cent or more for that reason, as each record's tests on radicals show. Each cell has one k-point. For the same spin density a coupling goes as 1/S. Against measured couplings, HSE06's median error in size was 7% for nuclei other than transition-metal guests' own, which passed our check, and 39% for those, which missed it: d³ and d⁵ ions were too small, and the d⁷ and d⁸ ions of Co, Ni and Cu too large."], "members": [{"member": "Ti_Hf, S = 1/2", "HSE06": -32.6, "DD-PBE0": -32.3, "r²SCAN": -35.0, "PBEsol": -36.0}, {"member": "v_O, S = 1/2", "HSE06": -49.6, "DD-PBE0": -49.2, "r²SCAN": -49.9, "PBEsol": -55.7}], "agreement": {"margin": 1.0, "all methods": {"on_each_member's_sign": {"agree": 2, "disagree": 0}, "on_each_pair's_order": {"agree": 1, "disagree": 0}}, "DD-PBE0 against HSE06": {"on_each_member's_sign": {"agree": 2, "disagree": 0}, "on_each_pair's_order": {"agree": 1, "disagree": 0}, "mean_difference": 0.35, "mean_absolute_difference_as_percent_of_the_mean_size": 0.9, "mean_absolute_difference_in_changes_between_members_as_percent_of_their_mean_size": 0.6}, "r²SCAN against HSE06": {"on_each_member's_sign": {"agree": 2, "disagree": 0}, "on_each_pair's_order": {"agree": 1, "disagree": 0}, "mean_difference": -1.35, "mean_absolute_difference_as_percent_of_the_mean_size": 3.3, "mean_absolute_difference_in_changes_between_members_as_percent_of_their_mean_size": 12.4}, "PBEsol against HSE06": {"on_each_member's_sign": {"agree": 2, "disagree": 0}, "on_each_pair's_order": {"agree": 1, "disagree": 0}, "mean_difference": -4.75, "mean_absolute_difference_as_percent_of_the_mean_size": 11.6, "mean_absolute_difference_in_changes_between_members_as_percent_of_their_mean_size": 15.9}}}]}